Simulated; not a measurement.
{"material": "P-6m2 MoC(10-11) on P4/nmm BiOF(001)", "family": "metals on semiconductors and insulators", "design": {"substrate": "BiOF", "film": "MoC", "fit": 1}, "method": "One abrupt interface between two stoichiometric slabs in vacuum, at 0 K, with the film strained to the substrate. Indices are on the axes of each space group's standard setting. Each crystal was relaxed beforehand in r²SCAN+rVV10 in VASP. The learned potential PET-MAD ranked its faces and endings, and with D3 chose the arrangement, and but for magnetic metals and some other magnets set the film's thinning and inner displacements and each slab's far face, which DFT holds as they are. r²SCAN+rVV10 in our DFT code (PAW, 480 eV, dipole correction) relaxed up to 6 Å on each side of the interface, and the same atoms of each slab alone, for up to three pairs of endings. The values are those of the pair with the highest work of separation less the cost of its two cuts, which is the potential's less what the bare slabs gain in DFT. Band edges are those of the unstrained bulk crystals in HSE06, plus any spin–orbit shift, lined up by the atoms' potentials in each slab's middle, and followed to the interface along any field there. The spin–orbit shifts of BiOF are HSE06's own, on that build. They're how far the whole zone's edges move, against the mean potential, when the coupling is turned on.", "check_against_measurements": {"summary": "The barriers were compared with published measurements on 249 pairs, whatever face was measured and with a pair's two barriers related by its measured gap, and were 0.45 eV off for electrons and 0.53 for holes (root mean square), with the largest misses on wide gaps. Their differences between two substrates under one metal beat predicting none, though for electrons only narrowly without the gaps of over 5 eV, but those between two metals on one substrate didn't: they were 0.44 eV off against 0.38, though 70% of those measured at 0.2 eV or more had the right sign. The works were compared with those of 62 pairs, mostly from liquid drops on ceramics or glass and then raised by 28% (the median by which the solid metals' calculated surface energies exceed their liquids' measured surface tensions), and were 0.76 J/m² too high on average, most of all on nitrides, SiC and diamond, and their differences were worse than predicting none (1.04 against 0.54 J/m²). The dipole is unchecked. Where two metals' barriers were calculated to differ by 0.65 eV or more, the measured difference was typically a third of that, so a ranking of metals is the calculation's, and may not hold in real contacts. The 25 electron barriers that were calculated at 0.6 eV or less, with 1.5 eV or more for holes, were 0.5 eV too low on average. About a fifth of the library was added after this comparison: most of its magnets, ordered alloys and semimetals, every crystal of over 24 atoms, and those with Pr, Nd or a noble gas. Eleven electron barriers with those metals, seven of them Cr's, were then 0.77 eV off, or 0.43 without Cr on BN, which was 2.2 eV too low. Three more were stopped unfinished.", "properties": {"electron barrier": {"bar": "missed, with an error in a change of substrate of 0.63 eV, against a bar of 0.40 and 1.31 for predicting no change", "least_change_taken_as_resolved": "0.65 eV"}, "hole barrier": {"bar": "missed, with an error in a change of substrate of 0.80 eV, against a bar of 0.40 and 1.71 for predicting no change", "least_change_taken_as_resolved": "0.8 eV"}}, "failed": {"a barrier's change between two metals on one substrate": "an error of 0.44 eV, against a bar of 0.40 and 0.38 for predicting no change", "work of separation": "an error in a change of 1.04 J/m², against a bar of 0.45 and 0.54 for predicting no change"}}, "known_limit": "Against measurements of liquid metals on crystals with a gap, this method's works of separation did worse than predicting no change. They are those of ideal, clean faces, and can be many times the measured ones, above all on diamond, SiC and nitrides.", "warnings": ["Nothing tests how far the two crystals would react in time, or whether this interface could be grown. Other faces, endings or oxygen contents can give very different values."], "caution": "Some of these results are doubtful; see the notes after them.", "substrate": {"formula": "BiOF", "space_group": "P4/nmm", "lattice_lengths_A": [3.729, 3.729, 6.179], "face": "(001)", "cells_in_the_ending": 1, "outer_planes_before_relaxing": "F, Bi at 0.8 Å, O₂ at 2.1 Å", "on_the_relaxed_bare_face": "each element's outermost atom lies at a depth of 0.0 Å for F, 0.8 Å for Bi and 2.1 Å for O", "hse06_gap_eV": 4.09, "r2scan_rvv10_gap_without_spin_orbit_coupling_eV": 3.78, "spin_orbit_coupling_included": true, "bare_ionisation_energy_eV": 7.47, "bare_electron_affinity_eV": 3.39}, "film": {"formula": "MoC", "space_group": "P-6m2", "lattice_lengths_A": [2.909, 2.909, 2.82], "face": "(10-11)", "cells_in_the_ending": 1, "outer_planes_before_relaxing": "Mo, C at 0.3 Å, Mo at 1.9 Å, C at 2.2 Å", "on_the_relaxed_bare_face": "each element's outermost atom lies at a depth of 0.0 Å for Mo and 0.2 Å for C", "note": "The lattice lengths are the unstrained crystal's, and the bare levels the strained film's.", "bare_work_function_eV": 4.0}, "fit": "5 cells of MoC(10-11) on 4 of BiOF(001), with [10-1-2] along [100], in 55.6 Å² and 142 atoms; the film is strained by +2.6% and −1.4% in the plane and +0.0% along its normal", "values": {"electron_barrier_eV": -0.03, "hole_barrier_eV": 4.11, "work_of_separation_J_per_m2": 1.28, "shortest_distance_across_A": 2.2, "interface_dipole_eV": 0.65}, "standard_errors": {}, "definitions": {"electron_barrier_eV": "The substrate's conduction edge less the Fermi level.", "hole_barrier_eV": "The Fermi level less the substrate's valence edge.", "work_of_separation_J_per_m2": "The energy to part the interface into two relaxed slabs, with the film still strained.", "shortest_distance_across_A": "The shortest distance between an atom of the substrate and one of the film.", "interface_dipole_eV": "How far joining raises the film's levels against the substrate's, from where a common vacuum level puts them."}, "search": ["the learned potential PET-MAD, with D3's dispersion, relaxed 32 placings, and has a work of separation of 1.40 J/m² for this one", "BiOF ends, before relaxing and in one cell of its face, in F, Bi at 0.8 Å, O₂ at 2.1 Å", "MoC ends, before relaxing and in one cell of its face, in Mo, C at 0.3 Å, Mo at 1.9 Å, C at 2.2 Å"], "other_endings": [], "bonding": "shortest distance across 2.20 Å (Mo–F, the film's atom first); contacts within 1.17 times their covalent radii and 0.7 Å of both atoms' shortest: Mo–F 9.0 per nm² at 2.20–2.34 Å", "structure": {"cell_A": [[-7.458, 0.0, 0.0], [-3.729, -7.458, 0.0], [0.0, 0.0, 43.2]], "symbols": "F Bi O O Bi F F Bi O O Bi F F Bi O O Bi F F Bi O O Bi F F Bi O O Bi F F Bi O O Bi F F Bi O O Bi F F Bi O O Bi F F Bi O O Bi F F Bi O O Bi F F Bi O O Bi F F Bi O O Bi F C Mo C Mo C Mo C Mo C Mo C Mo C Mo C Mo C Mo C Mo C Mo C Mo C Mo C Mo C Mo C Mo C Mo C Mo C Mo C Mo C Mo C Mo C Mo C Mo C Mo C Mo C Mo C Mo C Mo C Mo C Mo C Mo C Mo C Mo C Mo", "substrate_atoms": 72, "positions_from_the_learned_potential_A": [[-5.46, -3.56, 6.55], [-7.56, -1.98, 7.37], [-7.47, -3.75, 8.68], [-5.61, -1.88, 8.68], [-5.64, -3.79, 9.97], [-7.41, -1.79, 10.84], [-5.59, -3.73, 12.72], [-7.46, -1.86, 13.57], [-7.46, -3.73, 14.87], [-5.59, -1.86, 14.87], [-5.59, -3.73, 16.16], [-7.46, -1.86, 17.01], [-5.38, -3.71, 18.97], [-7.45, -1.77, 19.74], [-7.45, -3.74, 21.02], [-5.58, -1.87, 21.08], [-5.61, -3.72, 22.34], [-7.41, -2.16, 23.17], [-9.19, -3.56, 6.55], [-3.83, -1.98, 7.37], [-3.74, -3.75, 8.68], [-1.88, -1.88, 8.68], [-1.91, -3.79, 9.97], [-3.68, -1.79, 10.84], [-1.86, -3.73, 12.72], [-3.73, -1.86, 13.57], [-3.73, -3.73, 14.87], [-1.86, -1.86, 14.87], [-1.86, -3.73, 16.16], [-3.73, -1.86, 17.01], [-2.06, -3.7, 18.98], [-3.73, -1.96, 19.74], [-3.73, -3.73, 21.12], [-1.86, -1.86, 21.08], [-9.3, -3.73, 22.34], [-3.68, -1.57, 23.17], [-5.46, -7.28, 6.55], [-7.56, -5.71, 7.37], [-3.74, -0.02, 8.68], [-5.61, -5.61, 8.68], [-1.91, -0.06, 9.97], [-7.41, -5.52, 10.84], [-1.86, 0.0, 12.72], [-7.46, -5.59, 13.57], [-3.73, 0.0, 14.87], [-5.59, -5.59, 14.87], [-1.86, 0.0, 16.16], [-7.46, -5.59, 17.01], [-5.38, -7.46, 18.98], [-7.45, -5.59, 19.78], [-7.45, -7.44, 21.01], [-5.58, -5.59, 21.08], [-1.89, -0.01, 22.34], [-7.54, -5.6, 23.11], [-9.19, -7.28, 6.55], [-3.83, -5.71, 7.37], [-0.02, -0.02, 8.68], [-9.34, -5.61, 8.68], [-5.64, -0.06, 9.97], [-3.68, -5.52, 10.84], [-5.59, 0.0, 12.72], [-3.73, -5.59, 13.57], [0.0, 0.0, 14.87], [-9.32, -5.59, 14.87], [-5.59, 0.0, 16.16], [-3.73, -5.59, 17.01], [-5.8, -0.02, 18.98], [-3.73, -5.6, 19.7], [-7.45, -0.0, 21.12], [-9.32, -5.59, 21.05], [-9.3, -7.45, 22.34], [-3.45, -5.6, 23.59], [-2.88, -2.62, 36.65], [-8.85, -4.11, 36.42], [-8.31, -2.62, 34.85], [-2.99, -2.62, 34.57], [-2.49, -4.11, 33.0], [-8.37, -2.62, 32.68], [-7.89, -4.11, 31.13], [-2.58, -4.11, 30.81], [-2.1, -2.62, 29.27], [-7.97, -4.11, 28.96], [-3.75, -4.12, 27.39], [-2.16, -2.62, 27.07], [-9.1, -4.1, 25.54], [-7.52, -5.61, 25.27], [-6.61, -1.12, 36.65], [-5.12, -2.62, 36.42], [-4.58, -1.13, 34.85], [-6.72, -1.13, 34.57], [-6.22, -2.62, 33.0], [-4.64, -1.13, 32.68], [-4.16, -2.62, 31.13], [-6.31, -2.62, 30.81], [-5.83, -1.13, 29.27], [-4.24, -2.62, 28.96], [-7.49, -2.62, 27.43], [-5.89, -1.13, 27.06], [-5.37, -2.65, 25.56], [-3.82, -4.14, 25.3], [-6.61, -7.09, 36.65], [-1.39, -1.13, 36.42], [-4.58, -7.09, 34.85], [-6.72, -7.09, 34.57], [-2.49, -1.13, 33.0], [-4.64, -7.09, 32.68], [-7.89, -1.13, 31.13], [-2.58, -1.13, 30.81], [-5.82, -7.09, 29.27], [-7.97, -1.13, 28.96], [-3.76, -1.13, 27.43], [-5.91, -7.09, 27.07], [-1.65, -1.11, 25.56], [-7.53, -2.59, 25.3], [-2.88, -5.6, 36.65], [-8.85, -7.09, 36.42], [-8.31, -5.6, 34.85], [-2.99, -5.6, 34.57], [-9.95, -7.09, 33.0], [-8.37, -5.6, 32.68], [-7.89, -7.09, 31.13], [-10.04, -7.1, 30.81], [-9.56, -5.6, 29.26], [-7.97, -7.09, 28.96], [-3.75, -7.09, 27.38], [-9.6, -5.6, 27.06], [-9.1, -7.11, 25.54], [-3.8, -1.17, 25.3], [-6.61, -4.11, 36.65], [-5.12, -5.6, 36.42], [-4.58, -4.11, 34.85], [-6.72, -4.11, 34.57], [-6.22, -5.6, 33.0], [-4.64, -4.11, 32.68], [-4.16, -5.6, 31.13], [-6.31, -5.6, 30.81], [-5.82, -4.11, 29.27], [-4.24, -5.6, 28.95], [-7.49, -5.6, 27.42], [-5.9, -4.11, 27.07], [-5.43, -5.61, 25.54], [-3.81, -7.07, 25.29]], "relaxed_positions_A": [[-5.46, -3.56, 6.55], [-7.56, -1.98, 7.37], [-7.47, -3.75, 8.68], [-5.61, -1.88, 8.68], [-5.64, -3.79, 9.97], [-7.41, -1.79, 10.84], [-5.59, -3.73, 12.72], [-7.46, -1.86, 13.57], [-7.46, -3.73, 14.87], [-5.59, -1.86, 14.87], [-5.59, -3.73, 16.16], [-7.46, -1.86, 17.01], [-5.54, -3.7, 18.89], [-7.49, -1.83, 19.75], [-7.48, -3.75, 21.0], [-5.63, -1.86, 21.07], [-5.65, -3.72, 22.32], [-7.49, -2.24, 23.15], [-9.19, -3.56, 6.55], [-3.83, -1.98, 7.37], [-3.74, -3.75, 8.68], [-1.88, -1.88, 8.68], [-1.91, -3.79, 9.97], [-3.68, -1.79, 10.84], [-1.86, -3.73, 12.72], [-3.73, -1.86, 13.57], [-3.73, -3.73, 14.87], [-1.86, -1.86, 14.87], [-1.86, -3.73, 16.16], [-3.73, -1.86, 17.01], [-1.96, -3.7, 18.89], [-3.76, -1.89, 19.75], [-3.76, -3.73, 21.07], [-1.9, -1.87, 21.07], [-9.34, -3.74, 22.36], [-3.76, -1.49, 23.15], [-5.46, -7.28, 6.55], [-7.56, -5.71, 7.37], [-3.74, -0.02, 8.68], [-5.61, -5.61, 8.68], [-1.91, -0.06, 9.97], [-7.41, -5.52, 10.84], [-1.86, 0.0, 12.72], [-7.46, -5.59, 13.57], [-3.73, 0.0, 14.87], [-5.59, -5.59, 14.87], [-1.86, 0.0, 16.16], [-7.46, -5.59, 17.01], [-5.54, -7.5, 18.9], [-7.5, -5.59, 19.75], [-7.48, -7.43, 21.0], [-5.62, -5.59, 21.04], [-1.93, -0.01, 22.32], [-7.58, -5.59, 23.12], [-9.19, -7.28, 6.55], [-3.83, -5.71, 7.37], [-0.02, -0.02, 8.68], [-9.34, -5.61, 8.68], [-5.64, -0.06, 9.97], [-3.68, -5.52, 10.84], [-5.59, 0.0, 12.72], [-3.73, -5.59, 13.57], [0.0, 0.0, 14.87], [-9.32, -5.59, 14.87], [-5.59, 0.0, 16.16], [-3.73, -5.59, 17.01], [-5.68, -0.04, 18.9], [-3.76, -5.59, 19.74], [-7.49, 0.0, 21.08], [-9.37, -5.59, 21.03], [-9.34, -7.45, 22.36], [-3.49, -5.6, 23.57], [-2.87, -2.62, 36.72], [-8.84, -4.11, 36.48], [-8.3, -2.62, 34.92], [-2.98, -2.62, 34.63], [-2.48, -4.11, 33.06], [-8.37, -2.62, 32.74], [-7.88, -4.11, 31.2], [-2.57, -4.12, 30.88], [-2.06, -2.62, 29.32], [-7.94, -4.11, 29.01], [-3.7, -4.11, 27.44], [-2.11, -2.62, 27.13], [-9.05, -4.09, 25.57], [-7.46, -5.6, 25.32], [-6.6, -1.13, 36.72], [-5.11, -2.62, 36.48], [-4.57, -1.13, 34.92], [-6.71, -1.13, 34.63], [-6.21, -2.62, 33.06], [-4.64, -1.13, 32.74], [-4.15, -2.62, 31.2], [-6.3, -2.62, 30.88], [-5.79, -1.13, 29.33], [-4.21, -2.62, 29.01], [-7.44, -2.62, 27.46], [-5.84, -1.13, 27.13], [-5.32, -2.64, 25.58], [-3.79, -4.12, 25.35], [-6.6, -7.09, 36.72], [-1.38, -1.13, 36.48], [-4.57, -7.1, 34.92], [-6.71, -7.1, 34.63], [-2.48, -1.13, 33.06], [-4.64, -7.1, 32.74], [-7.88, -1.13, 31.2], [-2.57, -1.13, 30.88], [-5.79, -7.1, 29.33], [-7.94, -1.13, 29.01], [-3.71, -1.13, 27.46], [-5.85, -7.1, 27.15], [-1.59, -1.11, 25.59], [-7.48, -2.6, 25.34], [-2.87, -5.6, 36.72], [-8.84, -7.1, 36.48], [-8.3, -5.61, 34.92], [-2.98, -5.61, 34.63], [-9.94, -7.1, 33.06], [-8.37, -5.61, 32.74], [-7.88, -7.1, 31.2], [-10.03, -7.1, 30.88], [-9.52, -5.61, 29.32], [-7.94, -7.09, 29.01], [-3.7, -7.1, 27.44], [-9.56, -5.6, 27.11], [-9.04, -7.11, 25.57], [-3.76, -1.15, 25.34], [-6.6, -4.11, 36.72], [-5.11, -5.61, 36.48], [-4.57, -4.11, 34.92], [-6.71, -4.11, 34.63], [-6.21, -5.61, 33.06], [-4.64, -4.12, 32.74], [-4.15, -5.6, 31.2], [-6.3, -5.61, 30.88], [-5.79, -4.12, 29.33], [-4.21, -5.6, 29.0], [-7.44, -5.6, 27.45], [-5.85, -4.11, 27.15], [-5.37, -5.61, 25.62], [-3.8, -7.09, 25.35]], "largest_force_eV_per_A": 0.043}, "notes_on_the_results": {"warnings": ["A negative barrier's size isn't reliable, since the edges were corrected after the charge had settled, and the k-mesh misses the band's extremum. It means that there is little or no barrier, and that the other is about the gap.", "The comparison with measurements had no search of the whole zone, and took every spin–orbit shift from r²SCAN, so it doesn't test how the edges of BiOF are found here."]}, "run_times": ["structure search with the learned potential PET-MAD and D3 (142 atoms): 323 s on 16 vCPUs (AMD EPYC).", "r²SCAN+rVV10 potentials and edges of a bulk crystal in our DFT code (6 atoms): 4 s on 16 vCPUs (AMD EPYC).", "HSE06 band edges of a bulk crystal in our DFT code (6 atoms): 6 s on 16 vCPUs (AMD EPYC).", "r²SCAN+rVV10 relaxation of a slab in our DFT code, 3 runs (70 to 142 atoms): 98 to 1,152 s each on 16 vCPUs (Intel Xeon).", "r²SCAN+rVV10 single point of a slab in our DFT code, 3 runs (70 to 142 atoms): 85 to 813 s each on 16 vCPUs (Intel Xeon).", "HSE06 band edges of BiOF, at listed points and over the zone, in our DFT code (6 atoms): 12 s on 16 vCPUs (AMD EPYC).", "HSE06 band edges of BiOF over the zone, without and with spin–orbit coupling, each started from r²SCAN, in our DFT code (6 atoms): 38 s on 16 vCPUs (Intel Xeon)."]}